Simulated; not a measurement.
{"formula": "Fr2ThBr6", "space_group": "Fm-3m", "property": "orbital make-up of the electronic states", "method": {"name": "r²SCAN+rVV10, with Löwdin's projections of the states", "program": "our DFT code", "known_error": "In our tests on 61 crystals, our DFT code and VASP agreed within 0.05 eV on a centre and 1 point on a share nine times in ten, but another choice of orbitals often changes a share by 10 to 60% of itself, and typically moves a centre by 0.1 eV, or by 0.3 for an early metal's d and 0.7 for a metal's p."}, "notes": ["Our DFT code projects the states on free atoms' orbitals, made orthogonal by Löwdin's method, and our own script averages over energy, so counts and shares are approximate.", "A shell's centre is the mean energy of the middle 80% of its filled states, over all its element's atoms, and its marks are the means around their 10% and 90% points. Its count includes its share of the bonds, so a formally empty shell has one too.", "Energies are from the valence-band top, and states are counted down to −12 eV, or −17 for Th 6d and Br 4p. A shell may have gaps between its marks, so its centre is a mean and needn't be a level. Weight in a distant band can pull a mark far out, and the centre too.", "The shares of the highest filled and the lowest empty state are means over any states that are degenerate with them. Those within 0.3 eV can differ, since a flatter band nearby can outweigh that state.", "In reality the 5f states of Th are much changed by spin–orbit coupling and by correlation, which are left out, so their figures are only a rough guide.", "The rest of the states lies in shells that aren't named, such as most elements' outer s, or in no orbital, as between the atoms. Most metals' empty p shells aren't projected on, so their neighbours' counts and shares take in part of that weight.", "The d shell of Th is wide enough to take in part of the neighbours' states, so its weight in the filled states can be too high.", "The f shell of Th is empty in the free atom, so its count is mixed in from other states, and its weight in the filled states depends much on the projection.", "r²SCAN puts the empty f levels of Th too low, so their share of the lowest empty states can be too high.", "These states are calculated without spin–orbit coupling, which would split Br 4p, Th 5f and Th 6d.", "The remaining notes are on the crystal's structure and ground state.", "Nearly all the compounds of Fr from which the hull is built are copies of like elements' compounds, so a missing competing phase is likelier than usual.", "The gap of a halide in r²SCAN+rVV10 is typically 25 to 35% too narrow, by our tests.", "With spin–orbit coupling a gap in r²SCAN+rVV10 is usually too narrow, so it needn't be nearer the real one than the gap without."], "values": {"filled_shells": {"Th 6d": {"electrons_per_atom": 2.2, "centre_eV": null, "lower_mark_eV": null, "upper_mark_eV": -1.2}, "Th 5f": {"electrons_per_atom": 0.6, "centre_eV": -0.63, "lower_mark_eV": -1.2, "upper_mark_eV": -0.3}, "Br 4p": {"electrons_per_atom": 5.4, "centre_eV": -1.01, "lower_mark_eV": -2.0, "upper_mark_eV": -0.3}}, "shares_within_0.3_eV_of_the_valence_band_top_percent": {"Br 4p": 97, "Th 5f": 1, "the rest": 1}, "shares_within_0.3_eV_of_the_conduction_band_bottom_percent": {"Th 5f": 93, "Br 4p": 3, "Th 6d": 2, "the rest": 2}, "shares_of_the_highest_filled_state_percent": {"Br 4p": 100}, "shares_of_the_lowest_empty_state_percent": {"Th 5f": 95, "the rest": 5}}, "structure": {"cell": {"a": 11.192}, "sites": [["Fr", "8c", 0.25, 0.25, 0.25], ["Th", "4a", 0, 0, 0], ["Br", "24e", 0.2533, 0, 0]], "relaxed_in": "r²SCAN+rVV10", "starting_structure": "a guess, made by putting other elements into another crystal's structure, with its cell estimated from like compounds, by learned potentials and a fit to DFT's volumes"}, "ground_state": {"method": "r²SCAN+rVV10", "program": "our DFT code", "energy_above_hull_meV_per_atom": 0, "magnetic_order": "none"}, "notes_on_the_results": {"notes": ["Part of Th 6d lies far down, among the s bands, which pull its lower mark down to −13.3 eV, and can pull its centre too, which comes out at −3.06 eV, so neither is given as a value."]}, "run_times": {"this_property": ["Our DFT code, r²SCAN+rVV10 single point with density of states (9 atoms, 4×4×4 k-mesh, 9×9×9 k-mesh for the density of states): 12 s on 16 vCPUs (Intel Xeon)."]}}